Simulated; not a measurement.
{"reaction": "SiH2Cl2 + AlH3 → SiH3Cl + AlH2Cl", "what": "Exchange of ligands in the gas: Cl on Si changes places with H on the Al of AlH3.", "about": "One reaction of two uncharged molecules in the gas. The first is a precursor for atomic layer or chemical vapour deposition, a fragment of one or the product of its earlier exchanges, and the other a co-reactant, etchant, by-product or radical that it may meet. Such reactions run where doses overlap, and are only analogues of those on a surface. The reaction was listed by rule, so the same pair may react faster in another way, and its molecules may never have been made. Each is taken as a monomer, though some, such as BH3 and many of Al's, dimerise. Formulas show which atoms are joined, and no multiple bonds.", "method": {"program": "PySCF 2.15.1, in Gaussian basis sets with density fitting. Elements beyond Kr have scalar-relativistic core potentials, and lighter ones no relativity.", "search": "The learned potential OrbMol-v2 searched each molecule's shapes, conformers and spins. It sought the path from random guesses with the bonds half made, and by drawing the free molecules together, and followed each saddle down on both sides. Isomers of one complex are taken to interconvert freely.", "structures": "The lowest few forms of each molecule and the lowest path's saddles were relaxed in ωB97X-D3(BJ), in def2-TZVP with def2-SVP on C and H. So were that path's intermediates, and the reactants' complex and the deepest one where the potential binds them by over 34 kJ/mol, in one whole spin. That functional also gave the harmonic vibrations (by finite differences), the dipoles, the Mayer bond orders and the Hirshfeld charges, whose free atoms are spherical, spin-restricted Hartree–Fock ones.", "energies": "Single points on those structures in def2-TZVPD, with no counterpoise correction. ωB97M-V is the main method, and each molecule has the spin that is lowest in it. Open shells are unrestricted, and so is a singlet saddle, pair's complex or molecule with a partly filled d shell, where ωB97X-D3(BJ) finds that lower. Those states were tested for stability only in that functional, from which the others start. The d⁰ molecules of Cr, Ru and Os were tested too, unless a doubt says otherwise, but are taken as open shells only where all four functionals prefer that by 8 kJ/mol or more, since exact exchange favours it. Other singlet molecules are restricted and untested. r²SCAN has no exact exchange, and usually puts barriers too low. Spin–orbit coupling is left out, but for the levels of free O, OH and halogen atoms, which are from separate first-order PBE0 runs in our DFT code.", "CCSD(T)": "On restricted Hartree–Fock orbitals with a frozen core, in def2-TZVPP, plus MP2's change on going to def2-QZVPP. It isn't extrapolated to a complete basis. Transition metals' outer s and p shells, and the d shells of Ga to Br and In to I, are correlated in these valence bases with no counterpoise correction, which overbinds their saddles and complexes (by up to 26 kJ/mol, or 39%, in a few tests in MP2).", "thermal_terms": "Ideal gases at 1 bar, of rigid rotors with unscaled harmonic vibrations, each in one conformer. The entropy of modes under about 100 cm⁻¹ is damped by Grimme's formula. All the methods share these terms.", "rates": "Transition-state theory from the free reactants over each saddle, with Eckart's tunnelling. That is in series with their meeting, as hard spheres 5 Å across, and with the products' parting, by detailed balance with such a meeting (or for a single product, with its falling apart at kT/h). They're forward rates, in the limit of high pressure, with any complex in a steady state. An error of 10 kJ/mol changes one eightfold at 300 °C. The shared entropies' error can be tenfold too, and isn't in the spread."}, "known_errors": ["Against measurements on small molecules, ωB97M-V missed three of our five marks. Its reaction enthalpies are off by 7 kJ/mol on average (8%) in 27 cases with no transition metal, which passed, and by 20 (24%) in 14 with one, which missed. Its 16 rates of abstraction are off threefold on average, which passed. Its 12 other rates are off twentyfold, and their changes between like cases by 106%, which missed. The worst are its only two of transition metals: Ti(NMe2)4 with NH3 is ten million times too slow, for no known reason, and Fe(CO)4 with H2, which changes spin, 20,000 times too fast. Its 20 activation energies are off by 7 kJ/mol (42%), which missed. In that order CCSD(T), which lacks that Ti case, is off by 6%, 16%, elevenfold, eightfold and 21%. Four more cases have no calculated rate. Nearly all the rates are of silanes and germanes, and none is of Mo, W, Ru, Rh or Ir, nor of an exchange between centres, a silylation, an addition to an oxo or a transfer of O.", "In 47 random cases with a rate, most of them small, a separate search from other random starts gave one over ten times higher in 1 (2%), by 300,000 times, and over ten times lower in 2.", "DFT refines only the potential's lowest saddle for a stage, unless that fails. "], "molecules": {"SiH2Cl2": {"spin": "singlet", "reacting_bonds": ["Si–Cl 2.04 Å, order 1.18"], "charges_e": ["Si +0.35"], "dipole_D": 1.23, "symmetry_number": 2}, "AlH3": {"spin": "singlet", "reacting_bonds": ["Al–H 1.59 Å, order 0.95"], "charges_e": ["Al +0.49"], "dipole_D": 0.0, "symmetry_number": 6}, "SiH3Cl": {"spin": "singlet", "reacting_bonds": ["Si–H 1.48 Å, order 0.95"], "charges_e": ["Si +0.34"], "dipole_D": 1.34, "symmetry_number": 3}, "AlH2Cl": {"spin": "singlet", "reacting_bonds": ["Al–Cl 2.10 Å, order 1.18"], "charges_e": ["Al +0.52"], "dipole_D": 1.3, "symmetry_number": 2}}, "reaction_enthalpy_at_298_K_kJ_mol": {"ωB97M-V": -68.6, "PW6B95-D3(BJ)": -69.7, "PBE0-D3(BJ)": -68.6, "r²SCAN-D4": -71.3, "CCSD(T)": -71.7, "range": "3.1 kJ/mol, 4% of their mean size", "signs": "agree"}, "of_which_zero_point_kJ_mol": 4.7, "reaction_entropy_at_298_K_J_mol_K": 9.7, "ωB97M-V_reaction_free_energy_at_1_bar_kJ_mol": {"100 °C": -72.2, "200 °C": -73.1, "300 °C": -74.0, "400 °C": -74.8}, "paths": [{"whole_spin": "singlet", "tries": 192, "path": "The lowest found. A lower one may exist.", "stages": [{"saddle_between": "the reactants' complex and the products' complex, by descents in DFT", "imaginary_mode_cm-1": "265i", "enthalpy_over_the_free_reactants_at_298_K_kJ_mol": {"ωB97M-V": 0.8, "PW6B95-D3(BJ)": -10.2, "PBE0-D3(BJ)": -12.7, "r²SCAN-D4": -13.7, "CCSD(T)": 3.4, "range": "17.1 kJ/mol, 210% of their mean size", "signs": "differ"}, "of_which_zero_point_kJ_mol": 11.4, "entropy_at_298_K_J_mol_K": -144.6, "parting": ["Si–Cl 2.40 Å, order 0.58", "Al–H 1.70 Å, order 0.40"], "forming": ["Si–H 1.65 Å, order 0.52", "Al–Cl 2.23 Å, order 0.71"], "other_bonds_between_the_two": ["Si–Al 2.89 Å, order 0.20"], "charge_on_the_first_reactants_atoms_e": 0.0, "structure_Å": "Cl 0.00 0.00 0.00; Si 1.96 -0.70 -0.01; H 1.82 -1.58 -1.19; H 2.85 0.46 -0.18; Cl 1.82 -0.69 2.38; Al 3.69 -1.84 1.99; H 4.98 -0.93 2.11; H 3.15 -1.76 0.38; H 3.55 -3.35 2.43"}], "lowest_complexes_found": [{"what": "the products' complex", "enthalpy_over_the_free_reactants_at_298_K_kJ_mol": {"ωB97M-V": -105.2, "PW6B95-D3(BJ)": -108.4, "PBE0-D3(BJ)": -107.3, "r²SCAN-D4": -108.2, "range": "3.2 kJ/mol, 3% of their mean size", "signs": "agree"}, "entropy_at_298_K_J_mol_K": -125.5, "parting": ["Si–Cl 3.39 Å, order 0.05", "Al–H 3.29 Å, order 0.00"], "forming": ["Si–H 1.47 Å, order 0.96", "Al–Cl 2.14 Å, order 1.04"], "other_bonds_between_the_two": ["Cl–Al 2.49 Å, order 0.37"], "charge_on_the_first_reactants_atoms_e": 0.03}, {"what": "the reactants' complex", "enthalpy_over_the_free_reactants_at_298_K_kJ_mol": {"ωB97M-V": -32.3, "PW6B95-D3(BJ)": -36.4, "PBE0-D3(BJ)": -37.8, "r²SCAN-D4": -35.8, "range": "5.5 kJ/mol, 15% of their mean size", "signs": "agree"}, "entropy_at_298_K_J_mol_K": -130.2, "parting": ["Si–Cl 2.10 Å, order 0.96", "Al–H 1.61 Å, order 0.84"], "forming": ["Si–H 2.50 Å, order 0.11", "Al–Cl 2.49 Å, order 0.36"], "charge_on_the_first_reactants_atoms_e": 0.17}]}], "rates": {"°C": [100, 200, 300, 400], "log10_rate_constant_cm3_per_molecule_and_s": {"ωB97M-V": [-14.1, -13.9, -13.8, -13.6], "PW6B95-D3(BJ)": [-12.6, -12.7, -12.8, -12.8], "PBE0-D3(BJ)": [-12.2, -12.4, -12.5, -12.6], "r²SCAN-D4": [-12.1, -12.3, -12.4, -12.5], "CCSD(T)": [-14.5, -14.2, -14.0, -13.8], "range": [2.4, 1.9, 1.6, 1.3]}, "ωB97M-V_log10_chance_per_collision": [-4.7, -4.6, -4.5, -4.4], "ωB97M-V_limited_at_300_°C_by": "a saddle", "ωB97M-V_tunnelling_factor_at_the_highest_saddle": [1.0, 1.0, 1.0, 1.0]}, "doubts": ["Some of these results are doubtful; see the notes after them."], "notes_on_the_results": {"doubts": ["Its highest saddle lies below the free reactants in electronic energy, where transition-state theory overstates the rate. No barrier was sought on the way into the complex before it."]}, "run_times": ["search over shapes, conformers and spins, with the learned potential OrbMol-v2, 4 runs (4 to 5 atoms): 12 to 14 s each on 4 vCPUs (AMD EPYC, Intel Xeon).", "ωB97X-D3(BJ) relaxations and vibrations, and single points in four functionals, in PySCF, 4 runs (4 to 5 atoms): 15 to 66 s each on 4 vCPUs (AMD EPYC).", "search for a reaction's path, with the learned potential OrbMol-v2, 2 runs (9 atoms): 170 to 340 s each on 16 vCPUs (AMD EPYC).", "ωB97X-D3(BJ) saddle search and vibrations, and single points in four functionals, in PySCF (9 atoms): 314 s on 8 vCPUs (AMD EPYC).", "ωB97X-D3(BJ) relaxation of a complex, its vibrations, and single points in four functionals, in PySCF, 2 runs (9 atoms): 142 to 242 s each on 8 vCPUs (AMD EPYC).", "CCSD(T) in a triple-zeta basis, and MP2 in that and a quadruple-zeta one, in PySCF (9 atoms): 210 s on 8 vCPUs (Intel Xeon).", "CCSD(T) in a triple-zeta basis, and MP2 in that and a quadruple-zeta one, in PySCF, 4 runs (4 to 5 atoms): 7 to 63 s each on 4 vCPUs (AMD EPYC)."]}